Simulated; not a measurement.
{"subject": "Diffusion of the W vacancy along the coincidence interface of tetragonal WSi2(110) with Ti-terminated TiN(111)", "series": ["Vacancies, alone or with a guest, diffusing along the coincidence interface of tetragonal WSi2(110) with Ti-terminated TiN(111), in which the moving element changes", "Diffusion of the W vacancy along interfaces of WSi2 (C11b), in which the liner or cap changes"], "method": "Plane-wave PAW r²SCAN, at a cutoff of 510 eV, with no spin–orbit coupling, zero-point energy, tunnelling or entropy. The periodic cell has 135 sites and one defect, 9.0 Å from its images. Its size is fixed, as are the atoms at its second interface, 13.6 Å away through the WSi2 and 9.6 Å on the other side. The perfect crystal's cell has 81 sites, and meshes that are about as dense. The perfect crystal's lowest form was also relaxed in r²SCAN in a cell of 432 sites. That changes its lowest energy by -0.06 eV in r²SCAN, -0.06 eV in PBEsol and -0.07 eV in RPBE, and the segregation energies count from there. The perfect crystal's barriers are still the smaller cell's. A learned potential proposed the defect's forms and the hops between them, some of several atoms at once, from 4.5 Å into the WSi2, where heights are negative, to 1.0 Å beyond the interface. An optimiser of ours then relaxed on r²SCAN's forces the forms that might be lowest, and the forms and saddles of the lowest routes, aiming at 0.03 eV/Å, on 6 k-points and with a Gaussian smearing of 0.25 eV. Those runs had no spin. For some lesser hop it found only a path that stays under the route's top, and no saddle. Hops in which atoms pass from site to site in a ring round the cell, or that take an antisite about half its width from the rest of the defect, were left out. Each relaxed hop was traced from end to end, in steps that move no atom by more than about 1 Å, so a short one may have no points but its ends and its top. No frequencies were calculated. Each energy is a single point on 35 k-points, with a search for lower electronic states, extrapolated from a smearing of 0.15 eV. There the program solves a few k-points and interpolates to the rest, and the search's trials take a coarser mesh. The other methods are such single points on r²SCAN's deciding structures, on 35 k-points, scaled to their own volume of WSi2: PBEsol (480 eV, lengths × 0.9988) and RPBE (480 eV, lengths × 1.011). Lengths, charges and moments are r²SCAN's. A route is a chain of hops that carries the defect on without end, at least partly along the named direction, and its migration barrier is its highest point over that defect's lowest form. Either element could hop into the vacancy, making antisites near it (up to three in the search's starts), so the defect is any such group that lacks one W atom, and it travels whole. Routes that need a second vacancy are left out. The clean interface has the crystal's composition, and a strongly bound defect may mean that a real one doesn't. Each migration barrier counts from the lowest state in its own cell, so where the interface binds the mover it can have a higher one than the crystal and still carry more.", "known_errors": "In random cases without a gap, a second search, twice as hard and on another potential, changed the easiest direction's value by 0.03 eV on average (2% of the mean value), and by over 0.1 eV in 4 of 32, and the other direction's by 0.02 eV on average (1% of the mean value), and by over 0.1 eV in 3 of 32. In tests, mostly of metals' grain boundaries, a new search in a cell of about twice the area changed the easiest direction's value by 0.15 eV on average (8% of the mean value), and by over 0.1 eV in 7 of 12, and the other direction's by 0.13 eV on average (6% of the mean value), and by over 0.1 eV in 3 of 11. One ordered boundary or interface at 0 K isn't a real one, which is more disordered and has many routes. In MoSi2 and WSi2 a defect's energy can converge slowly with the cell's size. So a weak binding's sign may differ at a lower coverage. ", "lab_check": "This sort missed its lab check, of activation energies along wires' interfaces. Differences between liners or caps were off by 0.39 eV, or 128% of their measured size. Real liners and caps are often amorphous, and ours are crystals.", "clean_interface": {"method": "r²SCAN", "surface_cells_of_wire_and_partner": [4, 9], "angle_between_their_shortest_lattice_vectors_deg": 0.2, "wire_strain_percent": 0, "partner_principal_strains_percent": [1.2, 0.4], "wire_thickness_A": 13.6, "partner_thickness_A": 9.6, "wire_atoms_in_a_full_layer": 12, "wire_atoms_added_at_the_interface": 0, "wires_outer_layers": [{"atoms": 12, "spacing_from_the_partners_first_layer_A": 2.34}], "pairs_across_the_interface": {"Si-N": {"shortest_A": 3.49}, "Si-Ti": {"shortest_A": 2.46, "within_3.25_A": {"pairs_per_nm2": 19.7, "mean_A": 2.66}}, "W-N": {"shortest_A": 3.62}, "W-Ti": {"shortest_A": 2.55, "within_3.86_A": {"pairs_per_nm2": 26.8, "mean_A": 3.32}}}, "work_of_separation_J_m2": 4.49, "work_of_parting_one_layer_within_the_wire_J_m2": 4.3, "found_by": "learned potentials' searches over translations and the number of the wire's formula units, with the lowest forms relaxed in r²SCAN. The orientation and termination were chosen, and the interface was kept sharp."}, "in_the_perfect_crystal": [{"defect": "the W vacancy", "searched": {"PET-MAD": {"starts": 283, "forms": 233, "paths": 196}, "r²SCAN": {"forms": 7, "paths": 3, "further_tops_looked_at": 10}}, "forms": [{"form": "A", "emptiest_W_site_before_it_was_emptied": {"neighbours_A": {"Si": [2.61, 2.61, 2.61, 2.61, 2.61, 2.61, 2.61, 2.61, 2.61, 2.61], "W": [3.21, 3.21, 3.21, 3.21]}, "next_atom_beyond_those_A": 4.14, "Voronoi_volume_A3": 13.4}, "nearest_atom_to_that_site_now_A": 2.55, "over_the_lowest_form_eV": {"r²SCAN": 0.0}}, {"form": "B", "antisites": ["Si on W, 2.6 Å from the empty site"], "element_of_the_empty_site": "Si", "emptiest_Si_site_before_it_was_emptied": {"neighbours_A": {"Si": [2.58, 2.63, 2.63, 2.63, 2.63, 3.21, 3.21, 3.21, 3.21], "W": [2.61, 2.61, 2.61, 2.61, 2.61]}, "next_atom_beyond_those_A": 4.12, "Voronoi_volume_A3": 13.4}, "nearest_atom_to_that_site_now_A": 2.41, "over_the_lowest_form_eV": {"r²SCAN": 2.92}}, {"form": "C", "antisites": ["Si on W, 5.2 Å from the empty site"], "element_of_the_empty_site": "Si", "emptiest_Si_site_before_it_was_emptied": {"neighbours_A": {"Si": [2.58, 2.63, 2.63, 2.63, 2.63, 3.21, 3.21, 3.21, 3.21], "W": [2.61, 2.61, 2.61, 2.61, 2.61]}, "next_atom_beyond_those_A": 4.12, "Voronoi_volume_A3": 13.4}, "nearest_atom_to_that_site_now_A": 2.02, "over_the_lowest_form_eV": {"r²SCAN": 3.1}}, {"form": "D", "antisites": ["Si on W, 4.1 Å from the empty site"], "element_of_the_empty_site": "Si", "emptiest_Si_site_before_it_was_emptied": {"neighbours_A": {"Si": [2.58, 2.63, 2.63, 2.63, 2.63, 3.21, 3.21, 3.21, 3.21], "W": [2.61, 2.61, 2.61, 2.61, 2.61]}, "next_atom_beyond_those_A": 4.12, "Voronoi_volume_A3": 13.4}, "nearest_atom_to_that_site_now_A": 2.42, "over_the_lowest_form_eV": {"r²SCAN": 3.26}}, {"form": "E", "antisites": ["Si on W, 5.2 Å from the empty site"], "element_of_the_empty_site": "Si", "emptiest_Si_site_before_it_was_emptied": {"neighbours_A": {"Si": [2.58, 2.63, 2.63, 2.63, 2.63, 3.21, 3.21, 3.21, 3.21], "W": [2.61, 2.61, 2.61, 2.61, 2.61]}, "next_atom_beyond_those_A": 4.12, "Voronoi_volume_A3": 13.4}, "nearest_atom_to_that_site_now_A": 2.45, "over_the_lowest_form_eV": {"r²SCAN": 3.31}}, {"form": "F", "antisites": ["Si on W, 5.2 Å from the empty site"], "element_of_the_empty_site": "Si", "emptiest_Si_site_before_it_was_emptied": {"neighbours_A": {"Si": [2.58, 2.63, 2.63, 2.63, 2.63, 3.21, 3.21, 3.21, 3.21], "W": [2.61, 2.61, 2.61, 2.61, 2.61]}, "next_atom_beyond_those_A": 4.12, "Voronoi_volume_A3": 13.4}, "nearest_atom_to_that_site_now_A": 2.3, "over_the_lowest_form_eV": {"r²SCAN": 3.58}}, {"form": "G", "antisites": ["Si on W, 3.2 Å from the empty site"], "atoms_between_sites": ["W"], "element_of_the_empty_site": "W", "emptiest_W_site_before_it_was_emptied": {"neighbours_A": {"Si": [2.61, 2.61, 2.61, 2.61, 2.61, 2.61, 2.61, 2.61, 2.61, 2.61], "W": [3.21, 3.21, 3.21, 3.21]}, "next_atom_beyond_those_A": 4.14, "Voronoi_volume_A3": 13.4}, "nearest_atom_to_that_site_now_A": 2.01, "over_the_lowest_form_eV": {"r²SCAN": 5.17}}], "main_hops": [{"hop": 1, "between_forms": ["G", "G"], "atoms_that_move_A": [["Si", 2.16], ["Si", 2.16]], "Si_at_the_top": {"neighbours_A": {"Si": [2.35, 2.41, 2.47, 2.56, 2.82, 2.95], "W": [2.42, 2.58]}, "next_atom_beyond_those_A": 3.17, "Voronoi_volume_A3": 14.8, "Bader_charge_e": 0.04}, "top_over_its_two_ends_eV": {"r²SCAN": [0.4, 0.4]}, "top_over_the_lowest_form_eV": {"r²SCAN": 5.58}}, {"hop": 2, "between_forms": ["G", "C"], "atoms_that_move_A": [["W", 1.97], ["Si", 1.88], ["Si", 1.15]], "W_at_the_top": {"neighbours_A": {"Si": [2.36, 2.44, 2.5, 2.55, 2.59]}, "next_atom_beyond_those_A": 2.88, "Voronoi_volume_A3": 16.5, "Bader_charge_e": 0.18}, "top_over_its_two_ends_eV": {"r²SCAN": [1.23, 3.3]}, "top_over_the_lowest_form_eV": {"r²SCAN": 6.4}}], "lowest_route_in_any_direction": {"hops_in_a_repeat": 5, "repeat_A": 3.21, "highest_hop": 2, "migration_barrier_eV": {"r²SCAN": 6.4, "PBEsol": 6.02, "RPBE": 5.74}}}], "at_the_interface": [{"defect": "the W vacancy", "searched": {"PET-MAD": {"starts": 792, "forms": 288, "paths": 420}, "r²SCAN": {"forms": 16, "paths": 4, "further_tops_looked_at": 32}}, "forms": [{"form": "A", "emptiest_W_site_before_it_was_emptied": {"height_A": -1.16, "neighbours_A": {"Ti": [2.55], "Si": [2.57, 2.58, 2.64, 2.64, 2.64, 2.67, 2.68, 2.68]}, "next_atom_beyond_those_A": 3.21, "Voronoi_volume_A3": 14.5}, "nearest_atom_to_that_site_now_A": 2.24, "over_the_lowest_form_eV": {"r²SCAN": 0.0}}, {"form": "B", "antisites": ["Si on W, 5.2 Å from the empty site"], "element_of_the_empty_site": "Si", "emptiest_Si_site_before_it_was_emptied": {"height_A": -1.39, "neighbours_A": {"Ti": [2.46], "W": [2.46, 2.59, 2.64, 2.64], "Si": [2.47, 2.56, 2.56, 2.58, 3.05, 3.05]}, "next_atom_beyond_those_A": 3.96, "Voronoi_volume_A3": 13.0}, "nearest_atom_to_that_site_now_A": 1.96, "over_the_lowest_form_eV": {"r²SCAN": 0.03}}, {"form": "C", "antisites": ["Si on W, 5.2 Å from the empty site"], "element_of_the_empty_site": "Si", "emptiest_Si_site_before_it_was_emptied": {"height_A": -1.37, "neighbours_A": {"Ti": [2.47], "Si": [2.48, 2.6, 2.6, 2.6, 3.06, 3.06], "W": [2.48, 2.57, 2.62, 2.62]}, "next_atom_beyond_those_A": 3.95, "Voronoi_volume_A3": 13.2}, "nearest_atom_to_that_site_now_A": 1.99, "over_the_lowest_form_eV": {"r²SCAN": 0.46}}, {"form": "D", "antisites": ["Si on W, 5.3 Å from the empty site"], "element_of_the_empty_site": "Si", "emptiest_Si_site_before_it_was_emptied": {"height_A": -3.49, "neighbours_A": {"Si": [2.47, 2.56, 2.6, 2.63, 2.63], "W": [2.57, 2.6, 2.61, 2.61, 2.64]}, "next_atom_beyond_those_A": 3.18, "Voronoi_volume_A3": 13.1}, "nearest_atom_to_that_site_now_A": 1.99, "over_the_lowest_form_eV": {"r²SCAN": 1.2}}, {"form": "E", "atoms_between_sites": ["Si"], "element_of_the_empty_site": "Si", "emptiest_Si_site_before_it_was_emptied": {"height_A": -3.38, "neighbours_A": {"W": [2.57, 2.59, 2.61, 2.61, 2.66], "Si": [2.58, 2.62, 2.62, 2.67, 2.69, 3.24, 3.24, 3.25, 3.25]}, "next_atom_beyond_those_A": 4.08, "Voronoi_volume_A3": 13.6}, "nearest_atom_to_that_site_now_A": 1.77, "over_the_lowest_form_eV": {"r²SCAN": 1.34}}, {"form": "F", "antisites": ["Si on W, 5.3 Å from the empty site"], "element_of_the_empty_site": "Si", "emptiest_Si_site_before_it_was_emptied": {"height_A": -3.48, "neighbours_A": {"Si": [2.48, 2.56, 2.61, 2.63, 2.63, 3.18, 3.18, 3.27, 3.27], "W": [2.58, 2.58, 2.61, 2.61, 2.63]}, "next_atom_beyond_those_A": 4.09, "Voronoi_volume_A3": 13.1}, "nearest_atom_to_that_site_now_A": 2.06, "over_the_lowest_form_eV": {"r²SCAN": 1.4}}, {"form": "G", "antisites": ["Si on W, 2.6 Å from the empty site"], "element_of_the_empty_site": "Si", "emptiest_Si_site_before_it_was_emptied": {"height_A": -1.39, "neighbours_A": {"Ti": [2.46], "W": [2.46, 2.59, 2.64, 2.64], "Si": [2.47, 2.56, 2.56, 2.58, 3.05, 3.05]}, "next_atom_beyond_those_A": 3.96, "Voronoi_volume_A3": 13.0}, "nearest_atom_to_that_site_now_A": 2.27, "over_the_lowest_form_eV": {"r²SCAN": 1.92}}, {"form": "H", "emptiest_W_site_before_it_was_emptied": {"height_A": -1.23, "neighbours_A": {"Si": [2.57, 2.57, 2.57, 2.58, 2.58, 2.58, 2.59, 2.6], "Ti": [2.87, 2.87], "W": [3.16, 3.16]}, "next_atom_beyond_those_A": 3.49, "Voronoi_volume_A3": 14.0}, "nearest_atom_to_that_site_now_A": 2.45, "over_the_lowest_form_eV": {"r²SCAN": 1.96}}, {"form": "I", "antisites": ["Si on W, 4.5 Å from the empty site", "W on Si, 2.6 Å from the empty site"], "element_of_the_empty_site": "W", "emptiest_W_site_before_it_was_emptied": {"height_A": -1.23, "neighbours_A": {"Si": [2.57, 2.57, 2.57, 2.58, 2.58, 2.58, 2.59, 2.6], "Ti": [2.87, 2.87], "W": [3.16, 3.16]}, "next_atom_beyond_those_A": 3.49, "Voronoi_volume_A3": 14.0}, "nearest_atom_to_that_site_now_A": 2.26, "over_the_lowest_form_eV": {"r²SCAN": 3.04}}, {"form": "J", "antisites": ["Si on W, 4.5 Å from the empty site", "W on Si, 2.6 Å from the empty site"], "element_of_the_empty_site": "W", "emptiest_W_site_before_it_was_emptied": {"height_A": -1.16, "neighbours_A": {"Ti": [2.55], "Si": [2.57, 2.58, 2.64, 2.64, 2.64, 2.67, 2.68, 2.68]}, "next_atom_beyond_those_A": 3.21, "Voronoi_volume_A3": 14.5}, "nearest_atom_to_that_site_now_A": 2.2, "over_the_lowest_form_eV": {"r²SCAN": 3.62}}], "main_hops": [{"hop": 1, "between_forms": ["I", "A"], "atoms_that_move_A": [["Si", 3.03], ["W", 2.97]], "Si_at_the_top": {"height_A": -1.4, "neighbours_A": {"Si": [2.4, 2.57, 2.62, 2.68, 2.75], "Ti": [2.58], "W": [2.64, 2.64]}, "next_atom_beyond_those_A": 3.33, "Voronoi_volume_A3": 15.3, "Bader_charge_e": -0.43}, "top_over_its_two_ends_eV": {"r²SCAN": [1.16, 4.2]}, "top_over_the_lowest_form_eV": {"r²SCAN": 4.2}}, {"hop": 2, "between_forms": ["J", "I"], "atoms_that_move_A": [["Si", 2.55], ["Si", 2.39]], "Si_at_the_top": {"height_A": -1.03, "neighbours_A": {"Si": [2.28, 2.56, 2.65], "Ti": [2.49, 2.96], "W": [2.55, 2.8]}, "next_atom_beyond_those_A": 3.15, "Voronoi_volume_A3": 16.1, "Bader_charge_e": -0.42}, "top_over_its_two_ends_eV": {"r²SCAN": [0.75, 1.32]}, "top_over_the_lowest_form_eV": {"r²SCAN": 4.36}}], "lowest_route_along_[-111]": {"hops_in_a_repeat": 6, "repeat_A": {"[-111]": 4.57, "the normal to [-111]": 7.85}, "highest_hop": 2, "migration_barrier_eV": {"r²SCAN": 4.36, "PBEsol": 4.08, "RPBE": 3.89}}, "lowest_route_along_the_normal_to_[-111]": {"hops_in_a_repeat": 6, "repeat_A": {"[-111]": 4.57, "the normal to [-111]": 7.85}, "highest_hop": 2, "migration_barrier_eV": {"r²SCAN": 4.36, "PBEsol": 4.08, "RPBE": 3.89}}}], "result": {"in the perfect crystal": {"migration_barrier_eV": {"r²SCAN": 6.4, "PBEsol": 6.02, "RPBE": 5.74}}, "along [-111]": {"migration_barrier_eV": {"r²SCAN": 4.36, "PBEsol": 4.08, "RPBE": 3.89}}, "along the normal to [-111]": {"migration_barrier_eV": {"r²SCAN": 4.36, "PBEsol": 4.08, "RPBE": 3.89}}, "segregation_energy_eV_negative_if_bound": {"r²SCAN": -1.78, "PBEsol": -1.56, "RPBE": -1.5}, "easiest_top_over_the_lowest_state_in_the_perfect_crystal_eV": {"r²SCAN": 2.58, "PBEsol": 2.51, "RPBE": 2.39}, "easiest_direction_less_the_perfect_crystal_eV": {"r²SCAN": -2.04, "PBEsol": -1.95, "RPBE": -1.85}, "agreement": "The methods agree on the sign. In r²SCAN, PBEsol and RPBE the migration barrier is lower along the interface. They span 0.19 eV, or 9% of the largest.", "with_the_segregation_energy_counted": {"about": "That difference plus the segregation energy is the change in the activation energy of the flux that this defect carries, while it's dilute and in equilibrium with the perfect crystal. A strongly bound one soon fills its sites, and then gains less. Another defect may carry more.", "easiest_direction_less_the_perfect_crystal_eV": {"r²SCAN": -3.82, "PBEsol": -3.51, "RPBE": -3.35}, "agreement": "The methods agree on the sign. In r²SCAN, PBEsol and RPBE that flux has a lower activation energy along the interface. They span 0.47 eV, or 12% of the largest."}, "log10_rates": {"about": "The common logarithm of (kT/h) exp(−E/kT), per second, with that migration barrier as E. The prefactor is assumed, and entropies and correlation are left out, so it may be off by a few powers of ten. It's for a defect that is already there.", "at_100_C": {"easiest direction": {"r²SCAN": -46.0, "PBEsol": -42.2, "RPBE": -39.6, "spread": 6.4}, "perfect crystal": {"r²SCAN": -73.5, "PBEsol": -68.4, "RPBE": -64.6, "spread": 8.9}}, "at_400_C": {"easiest direction": {"r²SCAN": -19.5, "PBEsol": -17.4, "RPBE": -16.0, "spread": 3.5}, "perfect crystal": {"r²SCAN": -34.8, "PBEsol": -31.9, "RPBE": -29.8, "spread": 5.0}}}}, "structures": {"of": "the W vacancy, at the interface, relaxed in r²SCAN", "cell_A": [[9.0291, 0.0, 0.0], [4.4596, 7.8509, 0.0], [1.1133, 0.648, 23.2139]], "interface_at_z_A": 11.61, "symbols": "Si Si Si Si Si Si Si Si N N N N N N N N N Ti Ti Ti Ti Ti Ti Ti Ti Ti W W W W Si Si Si Si Si Si Si Si Si Si Si Si Si Si Si Si Si Si Si Si Si Si Si Si Si Si Si Si Si Si Si Si Si Si Si Si Si Si Si Si Ti Ti Ti Ti Ti Ti Ti Ti Ti N N N N N N N N N Ti Ti Ti Ti Ti Ti Ti Ti Ti N N N N N N N N N Ti Ti Ti Ti Ti Ti Ti Ti Ti W W W W W W W W W W W W W W W W W W W", "lowest_form_A": [[4.37, 2.55, 22.5], [11.16, 3.83, 22.22], [8.94, 2.5, 22.19], [6.61, 3.85, 22.22], [6.58, 6.55, 22.19], [13.4, 7.81, 22.52], [11.2, 6.52, 22.19], [8.84, 7.82, 22.22], [10.4, 6.06, 18.76], [7.42, 0.82, 18.83], [8.9, 3.42, 18.77], [4.37, 6.05, 18.83], [1.39, 0.82, 18.82], [2.88, 3.44, 18.83], [7.36, 6.06, 18.77], [4.41, 0.82, 18.83], [5.9, 3.44, 18.82], [8.89, 5.18, 19.73], [10.36, 7.77, 19.97], [7.42, 2.59, 19.98], [11.87, 5.18, 19.97], [13.38, 7.79, 20.06], [10.4, 2.57, 19.94], [5.91, 5.18, 19.98], [7.37, 7.78, 19.94], [4.42, 2.57, 20.03], [2.15, 1.26, 22.36], [6.65, 1.26, 22.34], [4.37, 5.17, 22.34], [8.89, 5.18, 22.28], [8.88, 7.8, 1.35], [2.14, 1.25, 1.4], [13.41, 7.81, 1.41], [6.66, 1.26, 1.35], [6.66, 3.88, 1.3], [4.38, 5.18, 1.35], [11.16, 3.88, 1.35], [8.89, 5.18, 1.3], [10.02, 5.83, 3.64], [7.74, 7.13, 3.63], [5.52, 5.84, 3.64], [12.25, 7.14, 3.65], [7.79, 1.92, 3.64], [5.52, 3.22, 3.65], [3.29, 1.92, 3.66], [10.02, 3.22, 3.63], [11.17, 3.87, 5.92], [8.87, 5.17, 5.91], [6.63, 3.86, 5.94], [4.38, 5.16, 5.93], [13.41, 7.81, 5.91], [6.64, 1.27, 5.93], [8.88, 7.81, 5.92], [2.15, 1.26, 5.93], [3.32, 1.94, 8.24], [10.04, 3.21, 8.22], [7.77, 1.92, 8.19], [5.46, 3.18, 8.48], [5.5, 5.81, 8.19], [12.24, 7.13, 8.14], [10.02, 5.83, 8.16], [7.75, 7.15, 8.22], [8.91, 7.79, 10.56], [1.91, 1.12, 10.71], [13.32, 7.76, 10.21], [6.67, 1.2, 10.58], [6.62, 3.86, 10.58], [4.34, 5.21, 10.58], [11.17, 3.91, 10.56], [8.9, 5.18, 10.25], [4.41, 2.57, 12.69], [5.87, 5.17, 12.77], [7.38, 7.82, 12.77], [7.39, 2.56, 12.77], [8.88, 5.17, 12.72], [10.39, 7.82, 12.8], [10.44, 2.56, 12.77], [11.92, 5.18, 12.8], [13.42, 7.82, 12.68], [5.89, 1.71, 13.92], [7.39, 4.31, 13.9], [8.89, 6.94, 13.9], [8.92, 1.7, 13.92], [10.42, 4.31, 13.9], [11.91, 6.94, 13.92], [2.93, 1.71, 13.91], [4.39, 4.28, 13.92], [5.88, 6.93, 13.92], [4.41, 0.83, 15.12], [5.89, 3.44, 15.12], [7.4, 6.05, 15.08], [7.42, 0.82, 15.12], [8.91, 3.45, 15.08], [10.39, 6.05, 15.09], [1.41, 0.82, 15.11], [2.9, 3.43, 15.12], [4.37, 6.06, 15.12], [10.39, 7.81, 16.36], [7.41, 2.55, 16.36], [8.89, 5.18, 16.33], [13.39, 7.8, 16.36], [10.42, 2.55, 16.36], [11.92, 5.19, 16.36], [7.36, 7.81, 16.36], [4.4, 2.57, 16.38], [5.87, 5.19, 16.36], [8.88, 6.95, 17.57], [5.9, 1.69, 17.65], [7.37, 4.3, 17.57], [11.88, 6.92, 17.61], [8.92, 1.7, 17.6], [10.42, 4.3, 17.57], [5.88, 6.93, 17.6], [2.91, 1.7, 17.64], [4.38, 4.3, 17.65], [6.63, 6.49, 1.35], [11.13, 6.48, 1.38], [4.41, 2.57, 1.38], [8.91, 2.57, 1.35], [7.77, 4.53, 3.64], [3.25, 4.53, 3.64], [5.54, 0.6, 3.64], [1.03, 0.6, 3.65], [8.91, 2.56, 5.91], [4.39, 2.56, 5.91], [11.14, 6.48, 5.92], [6.62, 6.49, 5.91], [1.07, 0.63, 8.2], [5.53, 0.61, 8.21], [3.25, 4.51, 8.21], [7.74, 4.51, 8.18], [6.63, 6.46, 10.41], [11.12, 6.48, 10.39], [8.89, 2.58, 10.41]], "top_of_the_easiest_route_A": [[4.37, 2.55, 22.5], [11.16, 3.83, 22.22], [8.94, 2.5, 22.19], [6.61, 3.85, 22.22], [6.58, 6.55, 22.19], [13.4, 7.81, 22.52], [11.2, 6.52, 22.19], [8.84, 7.82, 22.22], [10.4, 6.06, 18.76], [7.42, 0.82, 18.83], [8.9, 3.42, 18.77], [4.37, 6.05, 18.83], [1.39, 0.82, 18.82], [2.88, 3.44, 18.83], [7.36, 6.06, 18.77], [4.41, 0.82, 18.83], [5.9, 3.44, 18.82], [8.89, 5.18, 19.73], [10.36, 7.77, 19.97], [7.42, 2.59, 19.98], [11.87, 5.18, 19.97], [13.38, 7.79, 20.06], [10.4, 2.57, 19.94], [5.91, 5.18, 19.98], [7.37, 7.78, 19.94], [4.42, 2.57, 20.03], [2.15, 1.26, 22.36], [6.65, 1.26, 22.34], [4.37, 5.17, 22.34], [8.89, 5.18, 22.28], [8.89, 7.81, 1.34], [2.15, 1.26, 1.4], [13.42, 7.83, 1.4], [6.67, 1.28, 1.34], [6.66, 3.9, 1.3], [4.39, 5.2, 1.34], [11.17, 3.89, 1.34], [8.9, 5.19, 1.29], [10.04, 5.87, 3.63], [7.76, 7.16, 3.61], [5.54, 5.87, 3.62], [12.27, 7.17, 3.63], [7.81, 1.95, 3.62], [5.54, 3.25, 3.64], [3.31, 1.95, 3.64], [10.04, 3.25, 3.61], [11.2, 3.92, 5.91], [8.9, 5.22, 5.9], [6.68, 3.92, 5.9], [4.4, 5.22, 5.89], [13.42, 7.85, 5.9], [6.68, 1.29, 5.89], [8.9, 7.85, 5.9], [2.19, 1.31, 5.9], [3.32, 1.97, 8.38], [10.07, 3.26, 8.17], [7.8, 1.95, 8.15], [5.58, 3.24, 8.23], [5.56, 5.89, 8.15], [12.26, 7.19, 8.18], [10.05, 5.93, 8.13], [7.78, 7.21, 8.19], [9.03, 7.59, 10.55], [2.13, 1.22, 10.7], [13.53, 7.9, 10.2], [6.59, 1.2, 10.57], [7.05, 4.1, 10.67], [4.74, 3.99, 10.42], [12.26, 6.05, 10.58], [9.26, 5.13, 10.22], [4.35, 2.56, 12.7], [5.87, 5.15, 12.77], [7.38, 7.76, 12.8], [7.36, 2.53, 12.77], [8.84, 5.11, 12.7], [10.36, 7.8, 12.79], [10.43, 2.55, 12.86], [11.89, 5.11, 12.86], [13.4, 7.77, 12.69], [5.88, 1.67, 13.92], [7.37, 4.28, 13.93], [8.86, 6.89, 13.9], [8.88, 1.66, 13.93], [10.38, 4.29, 13.95], [11.89, 6.92, 13.92], [2.9, 1.67, 13.95], [4.37, 4.27, 13.92], [5.85, 6.91, 13.93], [4.4, 0.81, 15.12], [5.86, 3.4, 15.11], [7.38, 6.04, 15.09], [7.41, 0.8, 15.12], [8.88, 3.43, 15.11], [10.36, 6.04, 15.09], [1.37, 0.79, 15.13], [2.89, 3.41, 15.14], [4.36, 6.04, 15.13], [10.38, 7.79, 16.36], [7.39, 2.54, 16.36], [8.88, 5.17, 16.34], [13.38, 7.78, 16.37], [10.4, 2.54, 16.37], [11.91, 5.18, 16.37], [7.35, 7.79, 16.36], [4.39, 2.55, 16.39], [5.86, 5.17, 16.36], [8.88, 6.94, 17.57], [5.9, 1.69, 17.65], [7.37, 4.29, 17.57], [11.88, 6.92, 17.61], [8.92, 1.69, 17.62], [10.42, 4.3, 17.57], [5.87, 6.92, 17.61], [2.9, 1.69, 17.64], [4.38, 4.3, 17.66], [6.64, 6.5, 1.34], [11.14, 6.5, 1.38], [4.42, 2.59, 1.37], [8.92, 2.58, 1.34], [7.79, 4.56, 3.62], [3.28, 4.56, 3.62], [5.56, 0.64, 3.63], [1.04, 0.63, 3.64], [8.94, 2.61, 5.88], [4.43, 2.61, 5.93], [11.16, 6.53, 5.88], [6.66, 6.53, 5.88], [1.06, 0.66, 8.1], [5.56, 0.66, 8.18], [3.3, 4.61, 8.17], [7.81, 4.58, 8.16], [6.67, 6.55, 10.37], [11.37, 3.66, 10.54], [8.9, 2.54, 10.35]]}, "run_times": ["search for forms and paths on the learned potential PET-MAD (134 atoms): 10,623 s on 16 vCPUs (AMD EPYC).", "r²SCAN relaxations of forms, paths and saddles in the DFT code, 47 runs (80 to 134 atoms): 179 to 3,285 s each on 8 vCPUs (AMD EPYC, AMD EPYC 9755, Intel Xeon).", "search for forms and paths on the learned potential PET-MAD, 21 runs (80 to 134 atoms): 4 to 2,043 s each on 8 vCPUs (AMD EPYC, Intel Xeon).", "r²SCAN single point, with a search for lower electronic states, in the DFT code, 12 runs (134 atoms): 422 to 1,457 s each on 16 vCPUs (AMD EPYC, Intel Xeon).", "PBEsol stresses of the perfect crystal, for its lattice, in the DFT code (3 atoms): 22 s on 16 vCPUs (AMD EPYC).", "PBEsol single point, with a search for lower electronic states, in the DFT code, 3 runs (134 atoms): 220 to 570 s each on 16 vCPUs (AMD EPYC, Intel Xeon).", "RPBE stresses of the perfect crystal, for its lattice, in the DFT code (3 atoms): 25 s on 16 vCPUs (AMD EPYC).", "RPBE single point, with a search for lower electronic states, in the DFT code, 3 runs (134 atoms): 266 to 558 s each on 16 vCPUs (AMD EPYC, Intel Xeon).", "r²SCAN single point, with a search for lower electronic states, in the DFT code (135 atoms): 47 s on one H200.", "PBEsol single point, with a search for lower electronic states, in the DFT code (135 atoms): 23 s on one H200.", "RPBE single point, with a search for lower electronic states, in the DFT code (135 atoms): 27 s on one H200.", "r²SCAN single point, with a search for lower electronic states, in the DFT code, 12 runs (80 to 81 atoms): 191 to 501 s each on 8 vCPUs (AMD EPYC, Intel Xeon).", "PBEsol single point, with a search for lower electronic states, in the DFT code, 5 runs (80 to 81 atoms): 87 to 195 s each on 8 vCPUs (AMD EPYC, Intel Xeon).", "RPBE single point, with a search for lower electronic states, in the DFT code, 5 runs (80 to 81 atoms): 119 to 205 s each on 8 vCPUs (AMD EPYC, Intel Xeon).", "r²SCAN relaxation (80 atoms): 33 s on 8 vCPUs (AMD EPYC).", "r²SCAN relaxation (431 atoms): 22 s on one H100.", "r²SCAN single point, with a search for lower electronic states, in the DFT code, 2 runs (431 to 432 atoms): 51 to 53 s each on one H100.", "PBEsol single point, with a search for lower electronic states, in the DFT code, 2 runs (431 to 432 atoms): 29 to 39 s each on one H100.", "RPBE single point, with a search for lower electronic states, in the DFT code, 2 runs (431 to 432 atoms): 30 to 31 s each on one H100."]}